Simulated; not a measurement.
{"formula": "FrNa2SbS4", "space_group": "I-42m", "property": "relaxed structure and formation energy", "method": {"name": "r²SCAN+rVV10", "program": "dft", "known_error": "On compounds with a large volume per atom in our tests, it missed measured formation enthalpies by 0.06 eV per atom and volumes by 1.7% on average."}, "notes": ["A learned potential took the relaxation's first steps, and DFT finished it. No distortion of lower symmetry was looked for, except any that an order of spins or orbitals brings, so the crystal may be unstable against one.", "The values with spin–orbit coupling rest on a further run, with no atom moved. All the others leave it out.", "The hull is built from a list of measured and predicted phases of these elements, in the same method. Most of those were relaxed by a learned potential and then loosely by DFT, which in a few left the potential's cell as it was.", "Our list of phases has no other structure of this formula, so none was compared.", "Nearly all the compounds of Fr from which the hull is built are copies of like elements' compounds, so a missing competing phase is likelier than usual.", "Francium has no stable isotope, so this crystal is radioactive.", "The gap in r²SCAN+rVV10 is typically 20 to 30% too narrow, by our tests."], "values": {"formation_energy_eV_per_atom": -0.978, "energy_above_hull_meV_per_atom": 12, "band_gap_eV": 2.72, "gap_is_direct": false, "least_direct_gap_eV": 2.79, "density_g_per_cm3": 3.59, "volume_Å3_per_atom": 30.04, "magnetic_order": "none", "formation_energy_with_spin_orbit_eV_per_atom": -0.976, "band_gap_with_spin_orbit_eV": 2.66, "least_direct_gap_with_spin_orbit_eV": 2.68, "dimensions_of_bonding": 3, "is_polar": false, "nearest_neighbours_Å": {"Sb–S": 2.34, "Na–S": 2.83, "Fr–S": 3.52}, "neighbours": {"Fr": "8 S (4 at 3.52 and 4 at 3.68 Å) [FrS₈ triangular dodecahedron]", "Na": "4 S at 2.83 Å [NaS₄, with angles of 96 and 143°]", "Sb": "4 S at 2.34 Å [SbS₄ tetrahedron]", "S": "1 Sb at 2.34 Å, 2 Na at 2.83 Å and 2 Fr at 3.52 and 3.68 Å"}, "lowest_mixture_of_other_formulas": [{"formula": "Na3SbS4", "space_group": "P-42_1c", "share_of_atoms": 0.667, "formation_energy_eV_per_atom": -0.943}, {"formula": "Fr3SbS4", "space_group": "Pnma", "share_of_atoms": 0.333, "formation_energy_eV_per_atom": -1.081, "structure_is_by_analogy": true}], "energy_above_that_mixture_meV_per_atom": 12}, "structure": {"cell": {"a": 7.339, "c": 8.926}, "sites": [["Fr", "2a", 0, 0, 0], ["Na", "4d", 0, 0.5, 0.25], ["Sb", "2b", 0, 0, 0.5], ["S", "8i", 0.1858, 0.1858, 0.3511]], "relaxed_in": "r²SCAN+rVV10", "before_relaxation": {"source": "a guess, made by putting other elements into another crystal's structure, with its cell estimated from like compounds, by learned potentials and a fit to DFT's volumes", "space_group": "I-42m", "cell": {"a": 7.358, "c": 9.076}, "sites": [["Fr", "2a", 0, 0, 0], ["Na", "4d", 0, 0.5, 0.25], ["Sb", "2b", 0, 0, 0.5], ["S", "8i", 0.1863, 0.1863, 0.3508]]}}, "notes_on_the_results": {"notes": ["Through its 4 S, Na shares corners with 4 Na (Na–S–Na 133°) and 4 Sb. Through its 4 S, Sb shares corners with 8 Na. That count leaves out Fr.", "The formation energy is relative to bcc Fr (a calculated form, as the solid has never been made), bcc Na, rhombohedral Sb and orthorhombic S₈.", "The relaxed crystal is itself among the listed phases, one built by analogy with a form of CsNa₂SbS₄.", "No moments survive from a start with parallel spins.", "The band gap is indirect, from the zone-boundary point k = (0.5, 0.5, 0) to the zone-boundary point k = (0, 0, 1). The least direct gap lies at the zone-boundary point k = (0, 0, 1). Here k is in the reciprocal axes of the conventional cell."]}, "run_times": {"relaxation_and_ground_state": ["The learned potential PET-MAD, first guess at the structure, which DFT may not use (8 atoms): 12 s on 4 vCPUs (AMD EPYC).", "r²SCAN+rVV10 single point, 3 runs (8 atoms): from 8 s (3×3×3 k-mesh) to 27 s (45 k-points, spin-polarised) on 4 vCPUs (AMD EPYC), summing to 47 s.", "r²SCAN+rVV10 relaxation (8 atoms, 45 k-points, 5 steps): 31 s on 4 vCPUs (AMD EPYC).", "r²SCAN+rVV10 single point with band energies, 2 runs (8 atoms, 45 k-points): 10 s (bands at 10 k-points) and 18 s (bands at 34 k-points) on 4 vCPUs (AMD EPYC).", "r²SCAN+rVV10+SOC single point with band energies (8 atoms, 3×3×3 k-mesh, bands at 9 k-points): 20 s on 16 vCPUs (Intel Xeon).", "Together these used 13 vCPU-minutes."]}}